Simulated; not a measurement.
{"formula": "ZnGa5", "space_group": "P4/mmm", "property": "plasma frequency and Fermi velocity", "method": {"name": "r²SCAN", "program": "The DFT code and BoltzTraP2 26.3.1", "known_error": "In our tests on 28 metals, its plasma frequencies missed the measured ones by 13% in the median and were mostly too high, most of all in the magnets Fe and FeSn, at 1.7 and 2.6 times the measured."}, "notes": ["BoltzTraP2 interpolated the bands from 1224 irreducible k-points. The sums over the Fermi surface are at 300 K, without spin–orbit coupling. The plasma frequency is Drude's, unscreened. All electrons are taken to have one mean free path λ, which isn't calculated. Correlations that make electrons heavier are left out."], "values": {"plasma_frequency_eV": 10.75, "rms_fermi_velocity_1e5_m_per_s": 15.9, "resistivity_times_mean_free_path_1e-16_ohm_m2": 7.14, "lowest_plasma_frequency_eV": 10.07, "highest_plasma_frequency_eV": 11.07, "resistivity_times_mean_free_path_along_best_axis_1e-16_ohm_m2": 6.79, "resistivity_times_mean_free_path_along_worst_axis_1e-16_ohm_m2": 7.96}, "structure": {"cell": {"a": 2.891, "c": 12.329}, "sites": [["Zn", "1a", 0, 0, 0], ["Ga", "1d", 0.5, 0.5, 0.5], ["Ga", "2g", 0, 0, 0.3287], ["Ga", "2h", 0.5, 0.5, 0.1558]], "relaxed_in": "r²SCAN", "starting_structure": "a guess, made by putting other elements into a known structure and scaling its cell"}, "ground_state": {"method": "r²SCAN", "program": "dft", "energy_above_hull_meV_per_atom": 128, "magnetic_order": "none"}, "notes_on_the_results": {"notes": ["The plasma frequency is 11.07 eV in the ab plane and 10.07 along c, with a root mean square of 10.75. On their own k-mesh, these sums have 0.30 states per eV and atom at the Fermi level.", "The resistivity times λ is 6.79 × 10⁻¹⁶ Ω m² in the ab plane and 7.96 along c, with a harmonic mean of 7.14."]}, "run_times": {"this_property": ["r²SCAN single point with band energies, 5 runs (6 atoms, 484 k-points): from 15 s (bands at 90 k-points) to 35 s (bands at 320 k-points) on 4 vCPUs (Intel Xeon), summing to 2.1 min.", "r²SCAN single point with band energies, 2 runs (6 atoms, 484 k-points): 7 s (bands at 468 k-points) and 7 s (bands at 1,224 k-points) on 16 vCPUs.", "BoltzTraP2, band interpolation and Boltzmann transport, 4 runs (6 atoms): from 13 s (8 bands, 207 irreducible k-points) to 23 s (8 bands, 1,224 irreducible k-points) on 4 vCPUs (Intel Xeon), summing to 63 s.", "Together these used 16 vCPU-minutes."]}}